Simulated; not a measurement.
{"material": "amorphous Si₆₆Al₂₉Sr₅ oxynitride with 10% N", "family": "silicate, aluminate and oxynitride glasses", "design": {"Al": 29, "Mg": 0, "Sr": 5, "La": 0, "Y": 0, "Sc": 0, "Ta": 0, "Ti": 0, "nitrogen": 10}, "nominal_atomic_percent": {"Si": 24.27, "Al": 10.66, "Sr": 1.84, "O": 56.9, "N": 6.32}, "method": "One small cell of this glass, which a learned potential quenched from the melt. r²SCAN in the DFT code relaxed the atoms without spin, in a cell whose volume the potential had set, and HSE06 was run on the result. A gap lies between a cell's highest filled and lowest empty levels at Γ, so tail and defect states count. The formation energy is from the elements' crystals and O₂ and N₂ molecules, with no correction. The quench is many orders of magnitude faster than any real melt's, and the glass has no hydrogen or pores, so a deposited film may be denser or lighter. This composition may crystallise, unmix or lose nitrogen when it is really melted.", "check_against_measurements": "None of these values has been checked against measurements.", "atoms_in_the_cell": {"Al": 9, "N": 5, "O": 47, "Si": 20, "Sr": 1}, "shows_crystalline_order": false, "formation_energy_ev_per_atom": -2.766, "r2scan_gap_ev": 3.82, "hse06_gap_ev": 4.787, "relaxation": {"converged": true, "steps": 8, "energy_change_ev": -0.093, "largest_force_left_ev_per_angstrom": 0.056}, "structure_from_the_learned_potential": {"cubic_cell_side_angstrom": 10.365, "positions_angstrom": {"Al": [[5.234, 9.553, 9.097], [5.995, 4.749, 10.203], [8.029, 7.369, 5.714], [8.344, 10.28, 4.927], [9.927, 9.008, 2.573], [1.304, 6.87, 0.916], [4.657, 4.178, 3.135], [0.248, 9.431, 9.87], [0.078, 7.401, 8.092]], "N": [[1.804, 6.263, 4.904], [1.586, 7.838, 7.187], [3.648, 2.456, 7.121], [4.515, 5.704, 4.208], [1.148, 2.251, 1.276]], "O": [[7.213, 6.817, 4.286], [6.897, 9.28, 8.755], [5.365, 7.6, 2.472], [8.398, 1.943, 9.766], [3.819, 5.322, 6.697], [6.221, 5.07, 2.581], [5.165, 3.639, 9.137], [5.173, 2.626, 3.669], [9.835, 10.102, 1.002], [1.576, 0.156, 9.931], [0.674, 4.183, 3.231], [10.082, 2.798, 7.936], [3.605, 0.825, 1.197], [1.062, 5.105, 0.905], [5.238, 0.029, 3.029], [2.937, 7.458, 1.153], [9.508, 9.099, 8.424], [10.301, 4.403, 5.765], [7.794, 3.712, 7.714], [5.021, 9.108, 0.545], [4.947, 0.895, 8.937], [7.522, 5.515, 9.614], [2.95, 10.138, 7.044], [5.121, 6.234, 0.237], [7.853, 9.102, 6.268], [0.465, 0.34, 3.055], [9.798, 7.302, 6.037], [2.399, 3.734, 5.208], [8.154, 0.948, 7.484], [0.595, 7.671, 9.816], [3.18, 3.949, 2.187], [2.933, 2.456, 9.669], [6.426, 0.94, 0.94], [9.753, 5.527, 8.128], [4.759, 0.693, 5.439], [4.125, 8.392, 8.468], [1.739, 4.376, 7.724], [9.899, 0.558, 5.472], [2.148, 1.087, 5.051], [0.063, 7.456, 2.044], [8.675, 9.098, 3.704], [8.807, 1.993, 1.902], [6.959, 3.569, 0.85], [7.17, 1.079, 4.529], [1.143, 8.935, 4.64], [3.833, 7.839, 5.866], [7.515, 6.355, 7.038]], "Si": [[5.864, 6.41, 3.478], [4.538, 7.468, 1.065], [1.173, 4.68, 4.707], [3.141, 8.524, 7.218], [0.196, 4.225, 7.372], [1.619, 3.883, 1.845], [10.236, 1.229, 1.755], [0.867, 0.201, 4.695], [8.074, 9.711, 7.797], [8.544, 2.338, 8.207], [0.995, 7.604, 5.604], [3.53, 6.301, 5.392], [2.336, 1.373, 0.312], [4.285, 2.351, 8.749], [7.556, 2.098, 0.784], [8.006, 5.307, 8.113], [3.382, 1.037, 6.164], [2.98, 3.948, 6.739], [5.625, 1.177, 4.158], [5.063, 0.185, 1.456]], "Sr": [[8.677, 5.282, 1.931]]}}, "structure_relaxed_by_dft": {"cubic_cell_side_angstrom": 10.365, "positions_angstrom": {"Al": [[5.228, 9.54, 9.106], [5.993, 4.772, 10.217], [8.039, 7.378, 5.677], [8.36, 10.296, 4.92], [9.963, 8.99, 2.611], [1.306, 6.862, 0.915], [4.655, 4.176, 3.159], [0.255, 9.441, 9.855], [0.067, 7.413, 8.065]], "N": [[1.816, 6.263, 4.922], [1.591, 7.855, 7.2], [3.66, 2.454, 7.132], [4.532, 5.705, 4.229], [1.166, 2.244, 1.283]], "O": [[7.238, 6.787, 4.246], [6.898, 9.273, 8.752], [5.358, 7.592, 2.475], [8.351, 1.923, 9.733], [3.813, 5.322, 6.728], [6.19, 5.084, 2.549], [5.193, 3.622, 9.157], [5.174, 2.615, 3.65], [9.869, 10.08, 1.017], [1.596, 0.155, 9.92], [0.681, 4.18, 3.237], [10.039, 2.79, 7.919], [3.604, 0.828, 1.205], [1.042, 5.094, 0.9], [5.25, 0.016, 3.036], [2.925, 7.465, 1.168], [9.501, 9.127, 8.404], [10.295, 4.403, 5.754], [7.746, 3.725, 7.708], [5.021, 9.114, 0.55], [4.937, 0.88, 8.937], [7.501, 5.549, 9.595], [2.985, 10.126, 7.061], [5.092, 6.243, 0.223], [7.845, 9.11, 6.253], [0.453, 0.343, 3.074], [9.809, 7.31, 6.048], [2.406, 3.738, 5.206], [8.107, 0.96, 7.446], [0.57, 7.672, 9.807], [3.177, 3.996, 2.185], [2.949, 2.473, 9.683], [6.401, 0.978, 0.95], [9.727, 5.518, 8.112], [4.795, 0.693, 5.456], [4.121, 8.364, 8.503], [1.718, 4.346, 7.707], [9.909, 0.574, 5.477], [2.176, 1.075, 5.057], [0.088, 7.444, 2.066], [8.698, 9.085, 3.727], [8.812, 1.968, 1.875], [7.003, 3.588, 0.833], [7.189, 1.09, 4.497], [1.125, 8.937, 4.639], [3.844, 7.831, 5.891], [7.512, 6.371, 7.012]], "Si": [[5.858, 6.401, 3.473], [4.53, 7.474, 1.074], [1.181, 4.683, 4.713], [3.161, 8.515, 7.239], [0.175, 4.22, 7.36], [1.62, 3.893, 1.844], [10.253, 1.216, 1.754], [0.877, 0.203, 4.713], [8.049, 9.721, 7.78], [8.496, 2.347, 8.18], [1.013, 7.612, 5.616], [3.553, 6.296, 5.417], [2.351, 1.374, 0.307], [4.298, 2.347, 8.758], [7.547, 2.102, 0.771], [7.976, 5.316, 8.093], [3.405, 1.029, 6.171], [2.984, 3.942, 6.736], [5.632, 1.17, 4.153], [5.061, 0.185, 1.468]], "Sr": [[8.635, 5.248, 1.968]]}}, "run_times": ["a learned potential's quench at 7 K/ps in LAMMPS, 4 melts to a run, 4 runs (399 to 400 atoms): 3,951 to 4,162 s each on 4 vCPUs (AMD EPYC).", "a learned potential's quench of 6 small cells in LAMMPS (79 atoms): 307 s on 4 vCPUs (AMD EPYC).", "r²SCAN relaxation, 6 runs (79 to 82 atoms): 16 to 73 s each on 16 vCPUs (AMD EPYC, Intel Xeon).", "r²SCAN single point, 6 runs (79 to 82 atoms): 6 to 20 s each on 16 vCPUs (AMD EPYC, Intel Xeon).", "HSE06 single point, 6 runs (79 to 82 atoms): 14 to 29 s each on 16 vCPUs (AMD EPYC)."]}